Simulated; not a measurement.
{"reaction": "Ir(EtCp) + N2O → IrO(EtCp) + N2", "what": "Oxidation in the gas: N2O gives its O to the metal.", "abbreviations": {"EtCp": "ethylcyclopentadienyl, C7H9"}, "about": "One reaction of two uncharged molecules in the gas. The first is a precursor for atomic layer or chemical vapour deposition, a fragment of one or the product of its earlier exchanges, and the other a co-reactant, etchant, by-product or radical that it may meet. Such reactions run where doses overlap, and are only analogues of those on a surface. The reaction was listed by rule, so the same pair may react faster in another way, and its molecules may never have been made. Each is taken as a monomer, though some, such as BH3 and many of Al's, dimerise. Formulas show which atoms are joined, and no multiple bonds.", "method": {"program": "PySCF 2.15.1, in Gaussian basis sets with density fitting. Elements beyond Kr have scalar-relativistic core potentials, and lighter ones no relativity.", "search": "The learned potential OrbMol-v2 searched each molecule's shapes, conformers and spins. It sought the path from random guesses with the bonds half made, and by drawing the free molecules together, and followed each saddle down on both sides. Isomers of one complex are taken to interconvert freely.", "structures": "The lowest few forms of each molecule and the lowest path's saddles were relaxed in ωB97X-D3(BJ), in def2-TZVP with def2-SVP on C and H. So were that path's intermediates, and the reactants' complex and the deepest one where the potential binds them by over 34 kJ/mol, in one whole spin. That functional also gave the harmonic vibrations (by finite differences), the dipoles, the Mayer bond orders and the Hirshfeld charges, whose free atoms are spherical, spin-restricted Hartree–Fock ones.", "energies": "Single points on those structures in def2-TZVPD, with no counterpoise correction. ωB97M-V is the main method, and each molecule has the spin that is lowest in it. Open shells are unrestricted, and so is a singlet saddle, pair's complex or molecule with a partly filled d shell, where ωB97X-D3(BJ) finds that lower. Those states were tested for stability only in that functional, from which the others start. The d⁰ molecules of Cr, Ru and Os were tested too, unless a doubt says otherwise, but are taken as open shells only where all four functionals prefer that by 8 kJ/mol or more, since exact exchange favours it. Other singlet molecules are restricted and untested. r²SCAN has no exact exchange, and usually puts barriers too low. Spin–orbit coupling is left out, but for the levels of free O, OH and halogen atoms, which are from separate first-order PBE0 runs in our DFT code.", "CCSD(T)": "On restricted Hartree–Fock orbitals with a frozen core, in def2-TZVPP, plus MP2's change on going to def2-QZVPP. It isn't extrapolated to a complete basis. Transition metals' outer s and p shells, and the d shells of Ga to Br and In to I, are correlated in these valence bases with no counterpoise correction, which overbinds their saddles and complexes (by up to 26 kJ/mol, or 39%, in a few tests in MP2).", "thermal_terms": "Ideal gases at 1 bar, of rigid rotors with unscaled harmonic vibrations, each in one conformer. The entropy of modes under about 100 cm⁻¹ is damped by Grimme's formula. All the methods share these terms.", "rates": "Transition-state theory from the free reactants over each saddle, with Eckart's tunnelling. That is in series with their meeting, as hard spheres 5 Å across, and with the products' parting, by detailed balance with such a meeting (or for a single product, with its falling apart at kT/h). They're forward rates, in the limit of high pressure, with any complex in a steady state. An error of 10 kJ/mol changes one eightfold at 300 °C. The shared entropies' error can be tenfold too, and isn't in the spread."}, "known_errors": ["Against measurements on small molecules, ωB97M-V missed three of our five marks. Its reaction enthalpies are off by 7 kJ/mol on average (8%) in 27 cases with no transition metal, which passed, and by 20 (24%) in 14 with one, which missed. Its 16 rates of abstraction are off threefold on average, which passed. Its 12 other rates are off twentyfold, and their changes between like cases by 106%, which missed. The worst are its only two of transition metals: Ti(NMe2)4 with NH3 is ten million times too slow, for no known reason, and Fe(CO)4 with H2, which changes spin, 20,000 times too fast. Its 20 activation energies are off by 7 kJ/mol (42%), which missed. In that order CCSD(T), which lacks that Ti case, is off by 6%, 16%, elevenfold, eightfold and 21%. Four more cases have no calculated rate. Nearly all the rates are of silanes and germanes, and none is of Mo, W, Ru, Rh or Ir, nor of an exchange between centres, a silylation, an addition to an oxo or a transfer of O.", "In 47 random cases with a rate, most of them small, a separate search from other random starts gave one over ten times higher in 1 (2%), by 300,000 times, and over ten times lower in 2.", "DFT refines only the potential's lowest saddle for a stage, unless that fails. "], "molecules": {"Ir(EtCp)": {"spin": "triplet", "other_spins_over_it_kJ_mol": {"singlet": {"ωB97M-V": 31.9, "PW6B95-D3(BJ)": 19.2, "PBE0-D3(BJ)": 24.8, "r²SCAN-D4": 25.7}}, "charges_e": ["Ir +0.04"], "dipole_D": 0.47, "symmetry_number": 1}, "N2O": {"spin": "singlet", "reacting_bonds": ["N–O 1.18 Å, order 1.74"], "charges_e": ["N +0.22"], "dipole_D": 0.16, "symmetry_number": 1}, "IrO(EtCp)": {"spin": "singlet", "reacting_bonds": ["Ir–O 1.71 Å, order 2.09"], "charges_e": ["Ir +0.16"], "dipole_D": 5.54, "symmetry_number": 1}, "N2": {"spin": "singlet", "dipole_D": 0.0, "symmetry_number": 2}}, "reaction_enthalpy_at_298_K_kJ_mol": {"ωB97M-V": -480.2, "PW6B95-D3(BJ)": -469.6, "PBE0-D3(BJ)": -448.7, "r²SCAN-D4": -463.4, "CCSD(T)": -535.3, "range": "86.6 kJ/mol, 18% of their mean size", "signs": "agree"}, "of_which_zero_point_kJ_mol": 0.0, "reaction_entropy_at_298_K_J_mol_K": -23.9, "ωB97M-V_reaction_free_energy_at_1_bar_kJ_mol": {"100 °C": -471.1, "200 °C": -468.6, "300 °C": -466.0, "400 °C": -463.4}, "paths": [{"whole_spin": "singlet", "tries": 176, "path": "The lowest found. A lower one may exist.", "stages": [{"no_barrier": "On the potential the free reactants can fall together into the products' complex with no barrier. ωB97X-D3(BJ) single points at 20 places on that approach, from +43 to -489 kJ/mol over those molecules in their lowest spins, show none over 4 kJ/mol, though one between two of them wouldn't show, and that functional and basis tend to bind more than ωB97M-V does."}]}, {"whole_spin": "triplet", "tries": 672, "path": "The lowest found. A lower one may exist.", "stages": [{"saddle_between": "the reactants' complex and the products' complex, by descents on the potential, whose saddle is like this one", "imaginary_mode_cm-1": "502i", "enthalpy_over_the_free_reactants_at_298_K_kJ_mol": {"ωB97M-V": -130.3, "PW6B95-D3(BJ)": -123.9, "PBE0-D3(BJ)": -120.7, "r²SCAN-D4": -141.5, "range": "20.8 kJ/mol, 16% of their mean size", "signs": "agree"}, "of_which_zero_point_kJ_mol": -3.8, "entropy_at_298_K_J_mol_K": -162.1, "parting": ["N–O 1.52 Å, order 0.80"], "forming": ["Ir–O 1.99 Å, order 0.74"], "other_bonds_between_the_two": ["Ir–N 2.17 Å, order 0.49", "Ir–N 2.50 Å, order 0.13"], "charge_on_the_first_reactants_atoms_e": 0.28, "spin_on_them": 1.07, "structure_Å": "Ir 0.00 0.00 0.00; C -2.96 1.80 -1.18; H -2.45 2.71 -1.52; H -2.52 0.94 -1.72; H -4.02 1.88 -1.45; C -2.80 1.61 0.33; H -3.35 0.71 0.65; H -3.25 2.46 0.87; C -1.37 1.47 0.78; C -0.92 0.62 1.87; H -1.56 -0.03 2.47; C 0.49 0.78 2.00; H 1.14 0.27 2.71; C 0.91 1.73 1.00; H 1.94 2.05 0.83; C -0.24 2.21 0.30; H -0.24 2.95 -0.50; N 1.40 -1.20 -1.15; N 0.53 -1.74 -1.70; O -0.85 -1.26 -1.28"}], "lowest_complexes_found": [{"what": "the products' complex", "enthalpy_over_the_free_reactants_at_298_K_kJ_mol": {"ωB97M-V": -356.7, "PW6B95-D3(BJ)": -354.5, "PBE0-D3(BJ)": -347.0, "r²SCAN-D4": -369.3, "range": "22.3 kJ/mol, 6% of their mean size", "signs": "agree"}, "entropy_at_298_K_J_mol_K": -155.4, "parting": ["N–O 3.59 Å, order 0.02"], "forming": ["Ir–O 1.82 Å, order 1.43"], "other_bonds_between_the_two": ["Ir–N 1.98 Å, order 0.67", "Ir–N 3.08 Å, order 0.13"], "charge_on_the_first_reactants_atoms_e": 0.23, "spin_on_them": 1.01}, {"what": "the reactants' complex", "enthalpy_over_the_free_reactants_at_298_K_kJ_mol": {"ωB97M-V": -108.2, "PW6B95-D3(BJ)": -132.0, "PBE0-D3(BJ)": -142.9, "r²SCAN-D4": -160.6, "range": "52.4 kJ/mol, 39% of their mean size", "signs": "agree"}, "entropy_at_298_K_J_mol_K": -147.9, "parting": ["N–O 1.21 Å, order 1.68"], "forming": ["Ir–O 4.09 Å, order 0.08"], "other_bonds_between_the_two": ["Ir–N 1.84 Å, order 1.31", "Ir–N 3.03 Å, order 0.13"], "charge_on_the_first_reactants_atoms_e": 0.22, "spin_on_them": 0.97}]}], "rates": {"whole_spin": "singlet", "no_saddle": "The methods enter only by the reaction's free energy, so their agreement says nothing of the rate's error.", "°C": [100, 200, 300, 400], "log10_rate_constant_cm3_per_molecule_and_s": {"hard spheres": [-9.4, -9.4, -9.4, -9.3]}, "ωB97M-V_log10_chance_per_collision": [0.0, 0.0, 0.0, 0.0], "ωB97M-V_limited_at_300_°C_by": "the reactants' meeting, so this is only a ceiling, and the need to line up can make the real rate far lower"}, "doubts": ["An open 5d shell has strong spin–orbit coupling, which is left out, and can move these energies by tens of kJ/mol.", "Some of these results are doubtful; see the notes after them."], "notes_on_the_results": {"doubts": ["The rate is the singlet path's, which the reactants in their lowest spins can reach only by a change of spin. That crossing wasn't calculated, and can make it far slower."]}, "run_times": ["search over shapes, conformers and spins, with the learned potential OrbMol-v2, 4 runs (2 to 18 atoms): 12 to 143 s each on 4 vCPUs (AMD EPYC, Intel Xeon).", "ωB97X-D3(BJ) relaxations and vibrations, and single points in four functionals, in PySCF (17 atoms): 2,548 s on 16 vCPUs (AMD EPYC).", "ωB97X-D3(BJ) relaxations and vibrations, and single points in four functionals, in PySCF, 2 runs (2 to 3 atoms): 9 to 39 s each on 4 vCPUs (AMD EPYC).", "ωB97X-D3(BJ) relaxations and vibrations, and single points in four functionals, in PySCF (18 atoms): 1,446 s on 8 vCPUs (AMD EPYC).", "search for a reaction's path, with the learned potential OrbMol-v2, 4 runs (20 atoms): 1,052 to 1,786 s each on 16 vCPUs (AMD EPYC).", "ωB97X-D3(BJ) single points along a path, in PySCF (20 atoms): 2,446 s on 8 vCPUs (AMD EPYC).", "ωB97X-D3(BJ) saddle search and vibrations, and single points in four functionals, in PySCF (20 atoms): 4,466 s on 8 vCPUs (Intel Xeon).", "ωB97X-D3(BJ) relaxation of a complex, its vibrations, and single points in four functionals, in PySCF, 2 runs (20 atoms): 3,950 to 4,335 s each on 8 vCPUs (AMD EPYC).", "CCSD(T) in a triple-zeta basis, and MP2 in that and a quadruple-zeta one, in PySCF, 2 runs (17 to 18 atoms): 4,704 to 21,316 s each on 32 vCPUs (AMD EPYC).", "CCSD(T) in a triple-zeta basis, and MP2 in that and a quadruple-zeta one, in PySCF, 2 runs (2 to 3 atoms): 11 to 19 s each on 4 vCPUs (AMD EPYC)."]}